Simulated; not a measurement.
{"series": "Pairs of Sb on a site of Si with a defect between the sites in silicon, at the charge 0", "what_changes": "the partner", "about": "These values are gathered from the members' own records, and the series may have further members that aren't given here. A pair of members is compared in the methods that have both. The methods disagree on it if two put it in opposite orders, each by more than any stated margin, and it's otherwise too close to tell if one is within that margin. Signs are counted likewise. A percentage is null where the mean size is within the margin. Agreement between methods doesn't show that they're right.", "quantities": [{"quantity": "the relaxation volume, in Å³", "methods_and_checks": ["Plane-wave PAW DFT, from supercells' stresses, with each method on its own lattice. Against measurements, and as a share of their mean size, HSE06 missed the volumes of 12 dopants in Si, Ge, GaAs and diamond by 20% on average, the pressure shifts of 16 levels in Si, Ge, GaAs and InP by 19%, and the traceless dipoles of 6 defects in Si and diamond by 26%, with every clear sign right. Most of those levels' shifts are largely the band's own. No other host was checked, and so no oxide or nitride."], "members": [{"member": "an interstitial C", "HSE06": 18.5, "DD-r²SCAN": 18.8, "r²SCAN": 18.9}, {"member": "an interstitial Cl", "HSE06": 29.0, "DD-r²SCAN": 29.5, "r²SCAN": 29.6}, {"member": "an interstitial F", "HSE06": 18.8, "DD-r²SCAN": 19.2, "r²SCAN": 19.4}, {"member": "an interstitial H", "HSE06": 13.1, "DD-r²SCAN": 13.5, "r²SCAN": 13.6}, {"member": "an interstitial N", "HSE06": 18.8, "DD-r²SCAN": 18.9, "r²SCAN": 19.0}, {"member": "an interstitial Si", "HSE06": 23.6, "DD-r²SCAN": 24.5, "r²SCAN": 24.5}], "agreement": {"margin": 0.7, "all methods": {"on_each_member's_sign": {"agree": 6, "disagree": 0}, "on_each_pair's_order": {"agree": 12, "disagree": 0, "too_close_to_tell": 3}}, "DD-r²SCAN against HSE06": {"on_each_member's_sign": {"agree": 6, "disagree": 0}, "on_each_pair's_order": {"agree": 12, "disagree": 0, "too_close_to_tell": 3}, "mean_difference": 0.433, "mean_absolute_difference_as_percent_of_the_mean_size": 2.1, "mean_absolute_difference_in_changes_between_members_as_percent_of_their_mean_size": 4.9}, "r²SCAN against HSE06": {"on_each_member's_sign": {"agree": 6, "disagree": 0}, "on_each_pair's_order": {"agree": 12, "disagree": 0, "too_close_to_tell": 3}, "mean_difference": 0.533, "mean_absolute_difference_as_percent_of_the_mean_size": 2.6, "mean_absolute_difference_in_changes_between_members_as_percent_of_their_mean_size": 4.4}}}]}